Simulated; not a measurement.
{"series": "Pairs of P on a site of Si with a defect on a site of Si in zircon-type HfSiO4, at the charge 0", "what_changes": "the partner", "about": "These values are gathered from the members' own records, and the series may have further members that aren't given here. A pair of members is compared in the methods that have both. The methods disagree on it if two put it in opposite orders, each by more than any stated margin, and it's otherwise too close to tell if one is within that margin. Signs are counted likewise. A percentage is null where the mean size is within the margin. Agreement between methods doesn't show that they're right.", "quantities": [{"quantity": "the relaxation volume, in Å³", "methods_and_checks": ["Plane-wave PAW DFT, from supercells' stresses, with each method on its own lattice. Against measurements, and as a share of their mean size, HSE06 missed the volumes of 12 dopants in Si, Ge, GaAs and diamond by 20% on average, the pressure shifts of 16 levels in Si, Ge, GaAs and InP by 19%, and the traceless dipoles of 6 defects in Si and diamond by 26%, with every clear sign right. Most of those levels' shifts are largely the band's own. No other host was checked, and so no oxide or nitride."], "members": [{"member": "Al on a site of Si", "HSE06": 2.9, "DD-r²SCAN": 2.7, "r²SCAN": 2.8, "HSEsol": 2.7}, {"member": "B on a site of Si", "HSE06": -8.6, "DD-r²SCAN": -8.6, "r²SCAN": -8.6, "HSEsol": -8.7}, {"member": "P on a site of Si", "HSE06": 2.8, "DD-r²SCAN": 2.4, "r²SCAN": 2.6}, {"member": "a vacancy of Si", "HSE06": 2.1, "DD-r²SCAN": 1.2, "r²SCAN": 1.1}], "agreement": {"margin": 0.7, "all methods": {"on_each_member's_sign": {"agree": 4, "disagree": 0}, "on_each_pair's_order": {"agree": 4, "disagree": 0, "too_close_to_tell": 2}}, "DD-r²SCAN against HSE06": {"on_each_member's_sign": {"agree": 4, "disagree": 0}, "on_each_pair's_order": {"agree": 4, "disagree": 0, "too_close_to_tell": 2}, "mean_difference": -0.375, "mean_absolute_difference_as_percent_of_the_mean_size": 9.1, "mean_absolute_difference_in_changes_between_members_as_percent_of_their_mean_size": 8.2}, "r²SCAN against HSE06": {"on_each_member's_sign": {"agree": 4, "disagree": 0}, "on_each_pair's_order": {"agree": 4, "disagree": 0, "too_close_to_tell": 2}, "mean_difference": -0.325, "mean_absolute_difference_as_percent_of_the_mean_size": 7.9, "mean_absolute_difference_in_changes_between_members_as_percent_of_their_mean_size": 8.8}, "HSEsol against HSE06": {"on_each_member's_sign": {"agree": 2, "disagree": 0}, "on_each_pair's_order": {"agree": 1, "disagree": 0}, "mean_difference": -0.15, "mean_absolute_difference_as_percent_of_the_mean_size": 2.6, "mean_absolute_difference_in_changes_between_members_as_percent_of_their_mean_size": 0.9}}}]}